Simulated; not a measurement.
{"material": "I4/mcm Co₂B(110) on Fm-3m MgO(100)", "family": "metals on semiconductors and insulators", "design": {"substrate": "MgO", "film": "Co2B", "fit": 1}, "method": "One abrupt interface between two stoichiometric slabs in vacuum, at 0 K, with the film strained to the substrate. Indices are on the axes of each space group's standard setting. Each crystal was relaxed beforehand in r²SCAN+rVV10 in VASP. The learned potential PET-MAD ranked its faces and endings, and with D3 chose the arrangement, and but for magnetic metals and some other magnets set the film's thinning and inner displacements and each slab's far face, which DFT holds as they are. r²SCAN+rVV10 in our DFT code (PAW, 480 eV, dipole correction) relaxed up to 6 Å on each side of the interface, and the same atoms of each slab alone, for up to three pairs of endings. The values are those of the pair with the highest work of separation less the cost of its two cuts, which is the potential's less what the bare slabs gain in DFT. Band edges are those of the unstrained bulk crystals in HSE06, plus any spin–orbit shift from r²SCAN in VASP, lined up by the atoms' potentials in each slab's middle, and followed to the interface along any field there.", "check_against_measurements": {"summary": "The barriers were compared with published measurements on 249 pairs, whatever face was measured and with a pair's two barriers related by its measured gap, and were 0.45 eV off for electrons and 0.53 for holes (root mean square), with the largest misses on wide gaps. Their differences between two substrates under one metal beat predicting none, though for electrons only narrowly without the gaps of over 5 eV, but those between two metals on one substrate didn't: they were 0.44 eV off against 0.38, though 70% of those measured at 0.2 eV or more had the right sign. The works were compared with those of 62 pairs, mostly from liquid drops on ceramics or glass and then raised by 28% (the median by which the solid metals' calculated surface energies exceed their liquids' measured surface tensions), and were 0.76 J/m² too high on average, most of all on nitrides, SiC and diamond, and their differences were worse than predicting none (1.04 against 0.54 J/m²). The dipole is unchecked. Where two metals' barriers were calculated to differ by 0.65 eV or more, the measured difference was typically a third of that, so a ranking of metals is the calculation's, and may not hold in real contacts. The 25 electron barriers that were calculated at 0.6 eV or less, with 1.5 eV or more for holes, were 0.5 eV too low on average. About a fifth of the library was added after this comparison: most of its magnets, ordered alloys and semimetals, every crystal of over 24 atoms, and those with Pr, Nd or a noble gas. Eleven electron barriers with those metals, seven of them Cr's, were then 0.77 eV off, or 0.43 without Cr on BN, which was 2.2 eV too low. Three more were stopped unfinished.", "properties": {"electron barrier": {"bar": "missed, with an error in a change of substrate of 0.63 eV, against a bar of 0.40 and 1.31 for predicting no change", "least_change_taken_as_resolved": "0.65 eV"}, "hole barrier": {"bar": "missed, with an error in a change of substrate of 0.80 eV, against a bar of 0.40 and 1.71 for predicting no change", "least_change_taken_as_resolved": "0.8 eV"}}, "failed": {"a barrier's change between two metals on one substrate": "an error of 0.44 eV, against a bar of 0.40 and 0.38 for predicting no change", "work of separation": "an error in a change of 1.04 J/m², against a bar of 0.45 and 0.54 for predicting no change"}}, "known_limit": "Against measurements of liquid metals on crystals with a gap, this method's works of separation did worse than predicting no change. They are those of ideal, clean faces, and can be many times the measured ones, above all on diamond, SiC and nitrides. Our DFT code often warns that a k-mesh, which is shifted off Γ, lacks the crystal's symmetry. For 107 bulk crystals with that warning, the HSE06 gaps were within 0.1 eV of VASP's. Its effect on the slabs is untested.", "warnings": ["Nothing tests how far the two crystals would react in time, or whether this interface could be grown. Other faces, endings or oxygen contents can give very different values."], "substrate": {"formula": "MgO", "space_group": "Fm-3m", "lattice_lengths_A": [4.185, 4.185, 4.185], "face": "(100)", "cells_in_the_ending": 1, "outer_planes_before_relaxing": "MgO, MgO at 2.1 Å", "on_the_relaxed_bare_face": "each element's outermost atom lies at a depth of 0.0 Å for O and 0.0 Å for Mg", "hse06_gap_eV": 6.69, "r2scan_rvv10_gap_without_spin_orbit_coupling_eV": 5.78, "spin_orbit_coupling_included": false, "bare_ionisation_energy_eV": 6.3, "bare_electron_affinity_eV": -0.39}, "film": {"formula": "Co2B", "space_group": "I4/mcm", "lattice_lengths_A": [4.914, 4.914, 4.244], "face": "(110)", "cells_in_the_ending": 1, "outer_planes_before_relaxing": "Co₂, Co at 1.2 Å, B₂ at 1.7 Å, Co at 2.3 Å", "on_the_relaxed_bare_face": "each element's outermost atom lies at a depth of 0.0 Å for Co and 1.7 Å for B", "note": "The lattice lengths are the unstrained crystal's, and the bare levels the strained film's.", "bare_work_function_eV": 4.89}, "fit": "3 cells of Co₂B(110) on 5 of MgO(100), with [001] along [001], in 43.8 Å² and 162 atoms; the film is strained by +0.4% and −1.4% in the plane and +0.6% along its normal", "values": {"electron_barrier_eV": 3.19, "hole_barrier_eV": 3.5, "work_of_separation_J_per_m2": 1.18, "shortest_distance_across_A": 2.09, "interface_dipole_eV": 2.09}, "standard_errors": {}, "definitions": {"electron_barrier_eV": "The substrate's conduction edge less the Fermi level.", "hole_barrier_eV": "The Fermi level less the substrate's valence edge.", "work_of_separation_J_per_m2": "The energy to part the interface into two relaxed slabs, with the film still strained.", "shortest_distance_across_A": "The shortest distance between an atom of the substrate and one of the film.", "interface_dipole_eV": "How far joining raises the film's levels against the substrate's, from where a common vacuum level puts them."}, "search": ["the learned potential PET-MAD, with D3's dispersion, relaxed 32 placings of 2 pairs of endings, and has a work of separation of 1.24 J/m² for this one", "MgO ends, before relaxing and in one cell of its face, in MgO, MgO at 2.1 Å", "Co₂B ends, before relaxing and in one cell of its face, in Co₂, Co at 1.2 Å, B₂ at 1.7 Å, Co at 2.3 Å", "the potential has no spin, and was given Ni in place of Co", "in the search, ferromagnetic Co₂B kept its bulk's structure throughout"], "other_endings": ["in the same DFT with Co₂B ending in Co, B₂ at 0.6 Å, Co at 1.1 Å, Co₂ at 2.3 Å, which ranks 0.25 J/m² behind: electron barrier 3.43 eV, hole barrier 3.27 eV, dipole +1.36 eV and work of separation 1.04 J/m², with a bare work function of 4.39 eV for Co₂B and Co–O nearest across (its joined cell's furthest atom, of O, moved 0.27 Å)"], "bonding": "shortest distance across 2.09 Å (Co–O, the film's atom first); contacts within 1.17 times their covalent radii and 0.7 Å of both atoms' shortest: Co–O 4.6 per nm² at 2.09–2.10 Å, Co–Mg 9.1 per nm² at 2.65–2.69 Å", "structure": {"cell_A": [[2.959, 2.959, 0.0], [-8.877, 5.918, 0.0], [0.0, 0.0, 46.08]], "symbols": "Mg O Mg O Mg O Mg O Mg O Mg O Mg O Mg O Mg O Mg O Mg O Mg O Mg O Mg O Mg O Mg O Mg O Mg O Mg O Mg O Mg O Mg O Mg O Mg O Mg O Mg O Mg O Mg O Mg O Mg O Mg O Mg O Mg O Mg O Mg O Mg O Mg O Mg O Mg O Mg O Mg O Mg O Mg O Mg O Mg O Co B B Co Co Co Co B B Co Co Co Co B B Co Co Co Co B B Co Co Co Co B B Co Co Co Co B B Co Co Co Co B B Co Co Co Co B B Co Co Co Co B B Co Co Co Co B B Co Co Co Co B B Co Co Co Co B B Co Co Co", "substrate_atoms": 90, "positions_from_the_learned_potential_A": [[-5.92, 5.92, 7.07], [-4.44, 7.4, 7.05], [-4.44, 7.4, 9.15], [-5.92, 5.92, 9.17], [-5.92, 5.92, 11.25], [-4.44, 7.4, 11.27], [-4.44, 7.4, 13.35], [-8.88, 5.92, 13.35], [-5.92, 5.92, 15.44], [-4.44, 7.4, 15.44], [-4.44, 7.4, 17.53], [-2.96, 5.92, 17.53], [-5.93, 5.93, 19.62], [-4.44, 7.41, 19.59], [-4.44, 7.4, 21.67], [-5.93, 5.94, 21.65], [-5.89, 5.89, 23.72], [-4.42, 7.38, 23.67], [-2.96, 2.96, 7.07], [-1.48, 4.44, 7.05], [-1.48, 4.44, 9.15], [-2.96, 2.96, 9.17], [-2.96, 2.96, 11.25], [-1.48, 4.44, 11.27], [-1.48, 4.44, 13.35], [-2.96, 5.92, 13.35], [-2.96, 2.96, 15.44], [-1.48, 4.44, 15.44], [-1.48, 4.44, 17.53], [-0.0, 2.96, 17.53], [-2.94, 2.94, 19.65], [-1.47, 4.43, 19.62], [-1.45, 4.42, 21.76], [-2.93, 2.94, 21.74], [-3.03, 3.04, 23.88], [-1.5, 4.47, 23.89], [-2.96, 5.92, 7.07], [-4.44, 4.44, 7.05], [-4.44, 4.44, 9.15], [-2.96, 5.92, 9.17], [-2.96, 5.92, 11.25], [-4.44, 4.44, 11.27], [-4.44, 4.44, 13.35], [-5.92, 5.92, 13.35], [-2.96, 5.92, 15.44], [-4.44, 4.44, 15.44], [-4.44, 4.44, 17.53], [-2.96, 2.96, 17.53], [-2.95, 5.91, 19.62], [-4.43, 4.43, 19.59], [-4.43, 4.43, 21.66], [-2.94, 5.9, 21.64], [-2.98, 5.94, 23.72], [-4.45, 4.46, 23.67], [2.96, 2.96, 7.07], [1.48, 1.48, 7.05], [1.48, 1.48, 9.15], [2.96, 2.96, 9.17], [2.96, 2.96, 11.25], [1.48, 1.48, 11.27], [1.48, 1.48, 13.35], [0.0, 2.96, 13.35], [0.0, 0.0, 15.44], [1.48, 1.48, 15.44], [1.48, 1.48, 17.53], [-5.92, 5.92, 17.53], [-0.01, 0.02, 19.65], [1.47, 1.49, 19.62], [1.46, 1.5, 21.77], [-0.01, 0.02, 21.74], [-5.83, 8.8, 23.89], [-7.36, 7.37, 23.9], [-0.0, 2.96, 7.07], [-1.48, 1.48, 7.05], [-1.48, 1.48, 9.15], [-0.0, 2.96, 9.17], [-0.0, 2.96, 11.25], [-1.48, 1.48, 11.27], [-1.48, 1.48, 13.35], [-2.96, 2.96, 13.35], [0.0, 2.96, 15.44], [-1.48, 1.48, 15.44], [-1.48, 1.48, 17.53], [2.96, 2.96, 17.53], [0.0, 2.96, 19.67], [-1.48, 1.48, 19.63], [-1.47, 1.48, 21.83], [0.01, 2.96, 21.77], [0.01, 2.97, 24.16], [-1.47, 1.49, 23.98], [-4.9, 7.95, 39.03], [0.52, 1.05, 38.46], [2.0, 2.53, 38.46], [-1.45, 1.54, 37.89], [-4.07, 7.12, 36.71], [-8.69, 5.83, 36.71], [-1.45, 1.54, 35.53], [2.0, 2.53, 34.97], [0.52, 1.05, 34.97], [-4.9, 7.95, 34.4], [-0.62, 0.71, 33.22], [-2.28, 2.37, 33.22], [-4.9, 7.95, 32.04], [0.52, 1.05, 31.47], [2.0, 2.53, 31.47], [-1.45, 1.54, 30.9], [-4.07, 7.12, 29.72], [-8.69, 5.83, 29.72], [-1.45, 1.54, 28.55], [2.0, 2.53, 27.98], [0.52, 1.05, 27.98], [-4.9, 7.95, 27.41], [-0.62, 0.71, 26.23], [-2.28, 2.37, 26.23], [-3.92, 4.01, 39.03], [-4.41, 5.98, 38.46], [-5.89, 4.5, 38.46], [-6.38, 6.48, 37.89], [-3.08, 3.18, 36.71], [-4.75, 4.84, 36.71], [-6.38, 6.48, 35.53], [-5.89, 4.5, 34.97], [-4.41, 5.98, 34.97], [-3.92, 4.01, 34.4], [-5.55, 5.64, 33.22], [-7.21, 7.31, 33.22], [-3.92, 4.01, 32.04], [-4.41, 5.98, 31.47], [-5.89, 4.5, 31.47], [-6.38, 6.48, 30.9], [-3.08, 3.18, 29.72], [-4.75, 4.84, 29.72], [-6.38, 6.48, 28.55], [-5.89, 4.5, 27.98], [-4.41, 5.98, 27.98], [-3.92, 4.01, 27.41], [-5.55, 5.64, 26.23], [-7.21, 7.31, 26.23], [0.03, 3.02, 39.03], [-0.46, 5.0, 38.46], [-1.94, 3.52, 38.46], [-2.44, 5.49, 37.89], [0.86, 2.19, 36.71], [-0.8, 3.85, 36.71], [-2.44, 5.49, 35.53], [-1.94, 3.52, 34.97], [-0.46, 5.0, 34.97], [0.03, 3.02, 34.4], [-1.61, 4.66, 33.22], [-3.27, 6.32, 33.22], [0.03, 3.02, 32.04], [-0.46, 5.0, 31.47], [-1.94, 3.52, 31.47], [-2.44, 5.49, 30.9], [0.86, 2.19, 29.72], [-0.8, 3.85, 29.72], [-2.44, 5.49, 28.55], [-1.94, 3.52, 27.98], [-0.46, 5.0, 27.98], [0.03, 3.02, 27.41], [-1.61, 4.66, 26.23], [-3.27, 6.32, 26.23]], "relaxed_positions_A": [[-5.92, 5.92, 7.07], [-4.44, 7.4, 7.05], [-4.44, 7.4, 9.15], [-5.92, 5.92, 9.17], [-5.92, 5.92, 11.25], [-4.44, 7.4, 11.27], [-4.44, 7.4, 13.35], [-8.88, 5.92, 13.35], [-5.92, 5.92, 15.44], [-4.44, 7.4, 15.44], [-4.44, 7.4, 17.53], [-2.96, 5.92, 17.53], [-5.93, 5.93, 19.62], [-4.45, 7.41, 19.61], [-4.44, 7.41, 21.68], [-5.94, 5.95, 21.67], [-5.87, 5.88, 23.76], [-4.41, 7.38, 23.68], [-2.96, 2.96, 7.07], [-1.48, 4.44, 7.05], [-1.48, 4.44, 9.15], [-2.96, 2.96, 9.17], [-2.96, 2.96, 11.25], [-1.48, 4.44, 11.27], [-1.48, 4.44, 13.35], [-2.96, 5.92, 13.35], [-2.96, 2.96, 15.44], [-1.48, 4.44, 15.44], [-1.48, 4.44, 17.53], [0.0, 2.96, 17.53], [-2.94, 2.95, 19.65], [-1.46, 4.42, 19.65], [-1.46, 4.43, 21.77], [-2.93, 2.94, 21.78], [-3.04, 3.06, 23.9], [-1.5, 4.48, 23.95], [-2.96, 5.92, 7.07], [-4.44, 4.44, 7.05], [-4.44, 4.44, 9.15], [-2.96, 5.92, 9.17], [-2.96, 5.92, 11.25], [-4.44, 4.44, 11.27], [-4.44, 4.44, 13.35], [-5.92, 5.92, 13.35], [-2.96, 5.92, 15.44], [-4.44, 4.44, 15.44], [-4.44, 4.44, 17.53], [-2.96, 2.96, 17.53], [-2.95, 5.91, 19.62], [-4.43, 4.43, 19.61], [-4.43, 4.44, 21.68], [-2.93, 5.9, 21.67], [-2.99, 5.96, 23.75], [-4.45, 4.46, 23.67], [2.96, 2.96, 7.07], [1.48, 1.48, 7.05], [1.48, 1.48, 9.15], [2.96, 2.96, 9.17], [2.96, 2.96, 11.25], [1.48, 1.48, 11.27], [1.48, 1.48, 13.35], [0.0, 2.96, 13.35], [0.0, 0.0, 15.44], [1.48, 1.48, 15.44], [1.48, 1.48, 17.53], [-5.92, 5.92, 17.53], [-0.01, 0.02, 19.65], [1.47, 1.5, 19.65], [1.47, 1.5, 21.78], [-0.02, 0.03, 21.79], [-5.81, 8.79, 23.92], [-7.35, 7.37, 23.96], [-0.0, 2.96, 7.07], [-1.48, 1.48, 7.05], [-1.48, 1.48, 9.15], [-0.0, 2.96, 9.17], [-0.0, 2.96, 11.25], [-1.48, 1.48, 11.27], [-1.48, 1.48, 13.35], [-2.96, 2.96, 13.35], [0.0, 2.96, 15.44], [-1.48, 1.48, 15.44], [-1.48, 1.48, 17.53], [2.96, 2.96, 17.53], [0.0, 2.96, 19.66], [-1.48, 1.48, 19.67], [-1.47, 1.48, 21.84], [0.01, 2.96, 21.86], [0.01, 2.97, 24.14], [-1.47, 1.49, 24.11], [-4.91, 7.94, 38.99], [0.51, 1.04, 38.42], [1.99, 2.52, 38.42], [-1.46, 1.53, 37.85], [-4.08, 7.11, 36.68], [-8.7, 5.82, 36.68], [-1.46, 1.53, 35.5], [1.99, 2.52, 34.93], [0.51, 1.04, 34.93], [-4.91, 7.94, 34.36], [-0.63, 0.7, 33.18], [-2.29, 2.36, 33.18], [-4.91, 7.94, 32.01], [0.51, 1.04, 31.44], [1.99, 2.52, 31.44], [-1.46, 1.53, 30.86], [-4.09, 7.13, 29.71], [-8.71, 5.82, 29.66], [-1.46, 1.53, 28.51], [1.92, 2.45, 27.89], [0.58, 1.11, 27.89], [-4.95, 7.99, 27.25], [-0.67, 0.73, 26.33], [-2.28, 2.32, 26.33], [-3.92, 4.0, 38.99], [-4.42, 5.97, 38.42], [-5.9, 4.49, 38.42], [-6.39, 6.47, 37.85], [-3.09, 3.17, 36.68], [-4.76, 4.83, 36.68], [-6.39, 6.47, 35.5], [-5.9, 4.49, 34.93], [-4.42, 5.97, 34.93], [-3.92, 4.0, 34.36], [-5.56, 5.63, 33.18], [-7.22, 7.3, 33.18], [-3.92, 4.0, 32.01], [-4.42, 5.97, 31.44], [-5.9, 4.49, 31.44], [-6.39, 6.47, 30.86], [-3.09, 3.17, 29.66], [-4.74, 4.82, 29.7], [-6.4, 6.48, 28.54], [-5.9, 4.49, 28.03], [-4.4, 5.98, 28.04], [-3.89, 3.97, 27.24], [-5.55, 5.63, 26.41], [-7.19, 7.26, 26.03], [0.02, 3.01, 38.99], [-0.47, 4.99, 38.42], [-1.95, 3.51, 38.42], [-2.44, 5.48, 37.85], [0.85, 2.18, 36.68], [-0.81, 3.84, 36.68], [-2.44, 5.48, 35.5], [-1.95, 3.51, 34.93], [-0.47, 4.99, 34.93], [0.02, 3.01, 34.36], [-1.61, 4.65, 33.18], [-3.28, 6.31, 33.18], [0.02, 3.01, 32.01], [-0.47, 4.99, 31.44], [-1.95, 3.51, 31.44], [-2.44, 5.48, 30.86], [0.84, 2.19, 29.68], [-0.81, 3.83, 29.69], [-2.43, 5.47, 28.54], [-1.89, 3.58, 27.87], [-0.53, 4.92, 27.93], [0.01, 3.01, 27.3], [-1.63, 4.69, 26.04], [-3.3, 6.34, 26.39]], "largest_force_eV_per_A": 0.072}, "run_times": ["structure search with the learned potential PET-MAD and D3 (162 atoms): 144 s on 16 vCPUs (Intel Xeon).", "r²SCAN+rVV10 potentials and edges of a bulk crystal in our DFT code (2 atoms): 6 s on 16 vCPUs (Intel Xeon).", "HSE06 band edges of a bulk crystal in our DFT code (2 atoms): 4 s on 16 vCPUs (AMD EPYC).", "r²SCAN+rVV10 relaxation of a slab in our DFT code, 6 runs (72 to 162 atoms): 89 to 4,085 s each on 16 vCPUs (AMD EPYC, Intel Xeon).", "r²SCAN+rVV10 single point of a slab in our DFT code, 2 runs (162 atoms): 1,611 to 1,883 s each on 60 vCPUs (AMD EPYC).", "r²SCAN+rVV10 single point of a slab in our DFT code, 3 runs (72 to 90 atoms): 92 to 1,343 s each on 16 vCPUs (AMD EPYC, Intel Xeon)."]}